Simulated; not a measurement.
{"property": "local vibrational modes of a defect", "host": "α-Al₂O₃", "formula": "Al2O3", "defect": "Si on a site of Al paired with an interstitial O", "symbol": "Si_Al–O_i", "charge": "+1", "space_group_of_the_host": "R-3c", "series": ["Local modes of an interstitial O paired with another defect, in α-Al₂O₃", "Local modes of Si_Al–O_i in α-Al₂O₃, by charge", "Local modes of Si_Al–O_i(+1) across hosts"], "method": "Every value is calculated by DFT, and not measured, in the plane-wave PAW program VASP 6.6.1, and is in the meta-GGA r²SCAN unless it's under another method's name. The cell has 80 sites, on the lattice of r²SCAN in our DFT code, with one mean-value k-point, a cutoff of 500 eV and the PAW files Al, O_GW_new and Si. Its charge has a uniform background, and its forces no correction for that. Each run began with a rough one in PBEsol, from neutral atoms, whose mismatch in charge can set off a BRMIX warning there. The form and spin that it starts from were the lowest at this charge in HSE06, in a search of many sites, shapes and spins in our DFT code, on an earlier build, in which this charge is stable for some Fermi levels. That leaves out states whose carrier spreads into the host's bands. Such a search misses a lower form in about 4% of cases. r²SCAN relaxed that start, and moved each light atom (Si#2 and O#1) by ±0.02 Å along three axes. The other force constants began as the perfect supercell's in r²SCAN, with guessed springs for new bonds. Those that a local mode needs were then calculated, by further moves along it, until at least 95% of it lay along calculated moves. That analysis is by our own code. To compare methods, the screened hybrid HSE06 and the GGAs PBEsol and RPBE were each set to relax the defect in that cell, and to move it there along the highest of those modes, up to three (only the highest of a degenerate set), allowing for a small change in their shape. All keep that one lattice. Each method's own would change its values. There is no dispersion term, spin–orbit coupling, temperature or zero-point expansion of the lattice.", "lab_check": "For modes of heavier atoms, r²SCAN passed a check against 45 measured lines in semiconductors, with none in an oxide. It found no mode for one. Its harmonic values of the rest were 2.0% off on average and 9% at worst, and its changes between defects in one host were 8% off, with the right sign in 269 of the 270 that were over 3%. HSE06 was about 2% off, and PBEsol and RPBE 3 to 4% too low. Over both H and heavier atoms, 45 isotope shifts were 4.6% off. Most of the measured lines were read in abstracts, reviews and tables, and no mode in a gap of the host's bands was among them.", "known_error": "In 95 defects in oxides, nitrides and other crystals with wide gaps, a cell of about twice this size changed local modes by 0.5% on average and 2.6% at most, but for one that relaxed otherwise. A 2×2×2 k-mesh changed those of about 120 defects by 0.2% on average and 3% at most. Harder PAW files at 950 eV changed 115 defects' modes by 0.5% on average and 7% at most. Moving every atom changed three defects' by at most 0.2%. A mode near a band's edge can count as local in one cell and not in another, and one can be missed if it's weakly localised, above all in a gap, or if it lies mostly on a displaced neighbour. Under 1,000 cm⁻¹ HSE06's values, which come from its forces, are now and then rough. ", "definitions": "A local mode here lies outside the perfect crystal's phonon bands (over 1% above their top, or in a gap and 2.5% clear of them), and has at least 30% of its kinetic energy on the light atoms and their neighbours. The defect's other atoms may have modes of their own, which are given apart, and only where they were calculated and lie over 2% above the bands. The point group is that of the atoms within about 3 Å of the defect, to 0.05 Å. Modes that it makes degenerate are given as one, at their mean, since the cell's shape and its k-points can split them, and can lower the point group too. Wavenumbers are harmonic unless they're called anharmonic, and are for each element's commonest isotope. Whether a mode shows in infrared absorption or Raman scattering isn't calculated. A light atom's force constants and own wavenumbers are with every other atom held, along its three principal axes, and aren't lines of a spectrum. Its quartiles are those of the wavenumbers among which its kinetic energy along that axis is shared once all atoms move. Inside the host's bands these are rough, since they rest mostly on the perfect crystal's force constants, and are no sharp lines. A small v is a vacancy.", "structure_in_r²SCAN": {"shape": "One Si lies 0.32 Å from a 6-fold site of Al, with 6 O at 1.65 to 1.90 Å. One O lies 0.96 Å from a 4-fold site of O, with 1 O at 1.41 Å, 1 Si at 1.65 Å and 1 Al at 2.17 Å. Those two atoms are 1.65 Å apart.", "point_group": "C1", "atoms_Å": {"O#1": "0.000 0.000 0.000", "Si#2": "-0.348 1.019 -1.248", "O#3": "1.025 -0.946 -0.219", "O#4": "-0.927 2.115 -2.429", "O#5": "0.474 2.329 -0.349", "O#6": "-1.924 0.870 -0.414", "O#7": "1.175 0.807 -2.311", "O#8": "-0.930 -0.376 -2.394", "Al#9": "-0.234 -2.041 0.684"}, "largest_force_left_eV/Å": 0.008}, "electrons_in_r²SCAN": {"net_spin_μB": 0, "least_gap_within_one_spin_at_the_k_point_eV": 6.2, "energies_of_other_net_spins_above_it_unrelaxed_eV": {"2 μB": 5.11}}, "top_of_the_host's_phonon_bands_in_r²SCAN": "877 cm⁻¹, from the force constants of a perfect cell of 190 sites. Those lack the long-range field of the longest longitudinal optical waves, which may lie higher, or in a gap. Without that field a gap among the optical bands can also close, and a mode in it then isn't listed.", "local_modes": [{"r²SCAN_wavenumber_cm⁻¹": 1145, "degeneracy": 1, "lies": "31% above the host's phonon bands", "motion": "O#1 moves to and fro between O#3 and Si#2, lengthening one distance as it shortens the other: an asymmetric stretch.", "shares_of_its_kinetic_energy": {"O#1": 0.57, "O#3": 0.33, "Si#2": 0.08}, "moves_for_a_longest_of_1": {"O#1": "-0.57 0.78 -0.26", "Si#2": "0.02 -0.16 0.23", "O#3": "0.57 -0.47 -0.13", "O#4": "-0.02 0.04 -0.05", "O#5": "-0.01 -0.06 -0.01", "O#6": "0.09 -0.03 -0.03"}, "changes_of_bonds_with_those_moves": {"O#1–Si#2": -1.07, "Si#2–O#4": 0.33, "Si#2–O#6": -0.2, "O#1–O#3": 1.65, "O#1–Al#9": 0.78}, "direction_of_O#1's_move": "75° from the c axis", "isotopes_in_r²SCAN": [{"change": "³⁰Si in place of ²⁸Si at Si#2", "wavenumber_cm⁻¹": 1142, "shift_cm⁻¹": -2.8}, {"change": "¹⁸O in place of ¹⁶O at O#1", "wavenumber_cm⁻¹": 1108, "shift_cm⁻¹": -36.7}, {"change": "¹⁸O in place of ¹⁶O at O#3", "wavenumber_cm⁻¹": 1125, "shift_cm⁻¹": -19.9}], "by_method_cm⁻¹": {"r²SCAN": 1145, "HSE06": 1246, "PBEsol": 1104, "RPBE": 1100}, "methods'_range_as_%_of_their_mean": 12.8}, {"r²SCAN_wavenumber_cm⁻¹": 935, "degeneracy": 1, "lies": "7% above the host's phonon bands", "motion": "It's shared by O#1 and Si#2.", "shares_of_its_kinetic_energy": {"Si#2": 0.36, "O#1": 0.16, "O#3": 0.13, "O#4": 0.12}, "moves_for_a_longest_of_1": {"O#1": "0.32 0.04 -0.83", "Si#2": "0.28 -0.63 0.72", "O#3": "-0.61 0.49 0.18", "O#4": "-0.32 0.44 -0.53", "O#5": "-0.05 0.11 -0.08", "O#6": "-0.08 0.10 -0.05", "O#7": "-0.04 0.12 -0.13", "O#8": "-0.03 0.08 -0.07", "Al#9": "0.06 0.16 -0.07"}, "changes_of_bonds_with_those_moves": {"O#1–Si#2": -1.58, "Si#2–O#4": 1.75, "Si#2–O#6": -0.1, "Si#2–O#7": 0.15, "O#1–O#3": -1.13, "O#1–Al#9": 0.16}, "direction_of_Si#2's_move": "44° from the c axis", "isotopes_in_r²SCAN": [{"change": "³⁰Si in place of ²⁸Si at Si#2", "wavenumber_cm⁻¹": 924, "shift_cm⁻¹": -11.2}, {"change": "¹⁸O in place of ¹⁶O at O#1", "wavenumber_cm⁻¹": 928, "shift_cm⁻¹": -7.7}], "by_method_cm⁻¹": {"r²SCAN": 935, "HSE06": 947, "PBEsol": 916, "RPBE": 921}, "methods'_range_as_%_of_their_mean": 3.4}], "light_atoms_in_r²SCAN": [{"atom": "Si#2", "neighbours_Å": {"O#1": 1.648, "O#4": 1.712, "O#5": 1.788, "O#6": 1.789, "O#7": 1.87, "O#8": 1.897}, "principal_axes": [{"axis": "-0.23 0.64 -0.74", "force_constant_eV/Å²": 56.8, "own_wavenumber_cm⁻¹": 743, "quartiles_cm⁻¹": [420, 690, 940]}, {"axis": "0.72 0.62 0.31", "force_constant_eV/Å²": 23.8, "own_wavenumber_cm⁻¹": 481, "quartiles_cm⁻¹": [280, 420, 580]}, {"axis": "-0.66 0.46 0.60", "force_constant_eV/Å²": 23.1, "own_wavenumber_cm⁻¹": 474, "quartiles_cm⁻¹": [300, 420, 550]}]}, {"atom": "O#1", "neighbours_Å": {"O#3": 1.412, "Si#2": 1.648, "Al#9": 2.166}, "principal_axes": [{"axis": "0.53 -0.77 0.37", "force_constant_eV/Å²": 50.2, "own_wavenumber_cm⁻¹": 924, "quartiles_cm⁻¹": [500, 1140, 1140]}, {"axis": "-0.51 0.06 0.86", "force_constant_eV/Å²": 24.3, "own_wavenumber_cm⁻¹": 643, "quartiles_cm⁻¹": [390, 610, 790]}, {"axis": "0.68 0.64 0.36", "force_constant_eV/Å²": 6.24, "own_wavenumber_cm⁻¹": 326, "quartiles_cm⁻¹": [190, 270, 280]}]}], "bonds_by_method_Å": {"mean from Si#2 to O#1 and O#4": {"r²SCAN": 1.68, "HSE06": 1.677, "PBEsol": 1.688, "RPBE": 1.689}, "O#1–O#3": {"r²SCAN": 1.412, "HSE06": 1.382, "PBEsol": 1.416, "RPBE": 1.424}}, "host_crystal": {"primitive_cell_Å": ["-4.7596 0.0000 0.0000", "2.3798 -4.1219 0.0000", "-2.3798 1.3740 4.3321"], "supercell_matrices": {"80 sites": [[-2, -2, 0], [-2, 0, 0], [0, 0, -2]]}}, "run_times": ["r²SCAN relaxation, force constants and local modes, in VASP, in the small cell (81 atoms): 1,833 s on 16 vCPUs (Intel Xeon).", "HSE06 relaxation and displacements, in VASP, in the small cell (81 atoms): 1,426 s on 16 vCPUs (AMD EPYC).", "PBEsol relaxation and displacements, in VASP, in the small cell (81 atoms): 300 s on 16 vCPUs (AMD EPYC).", "RPBE relaxation and displacements, in VASP, in the small cell (81 atoms): 244 s on 16 vCPUs (AMD EPYC).", "r²SCAN single point at another spin, in VASP, in the small cell (81 atoms): 118 s on 16 vCPUs (Intel Xeon)."]}